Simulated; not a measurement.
{"material": "P3₁21 Te(10-10) on Fm-3m LaP(100)", "family": "junctions of semiconductors and insulators", "design": {"substrate": "LaP", "film": "Te", "fit": 1}, "method": "One abrupt interface between two stoichiometric slabs in vacuum, at 0 K, with the film strained to the substrate. Indices are on the axes of each space group's standard setting. Each crystal was relaxed beforehand in r²SCAN+rVV10 in VASP. The learned potential PET-MAD ranked its faces and endings, and with D3 chose the arrangement, and but for magnetic metals and some other magnets set the film's thinning and inner displacements and each slab's far face, which DFT holds as they are. r²SCAN+rVV10 in our DFT code (PAW, 480 eV, dipole correction) relaxed up to 6 Å on each side of the interface, and the same atoms of each slab alone, for up to three pairs of endings. The values are those of the pair with the highest work of separation less the cost of its two cuts, which is the potential's less what the bare slabs gain in DFT. Band edges are those of the unstrained bulk crystals in HSE06, plus any spin–orbit shift from r²SCAN in VASP, lined up by the atoms' potentials in each slab's middle, and followed to the interface along any field there.", "check_against_measurements": {"summary": "The valence offsets were compared with published measurements on 103 pairs, whatever face was measured, and the conduction offsets on 40, many of them derived from measured gaps. They were 0.91 and 0.93 eV off (root mean square). Half of the valence offsets were within 0.38 eV, but 19 missed by over 1 eV, and the worst by 3.9 eV. Sorted afterwards, those with a face that is said to be made neutral by a partly filled plane, or with a warning of a field, did no better than predicting no change, and those with a gap of over 6 eV were about 1.2 eV off. The work and the dipole are unchecked. About a fifth of the library was added after this comparison: most of its magnets, ordered alloys and semimetals, every crystal of over 24 atoms, and those with Pr, Nd or a noble gas.", "properties": {"valence offset": {"bar": "missed, with a mean error in a change of 0.92 eV, against a bar of 0.35 and 1.76 for predicting no change", "least_change_taken_as_resolved": "0.95 eV"}, "conduction offset": {"bar": "missed, with a mean error in a change of 0.70 eV, against a bar of 0.35 and 1.42 for predicting no change", "least_change_taken_as_resolved": "0.95 eV"}}}, "known_limit": "Our DFT code often warns that a k-mesh, which is shifted off Γ, lacks the crystal's symmetry. For 107 bulk crystals with that warning, the HSE06 gaps were within 0.1 eV of VASP's. Its effect on the slabs is untested.", "warnings": ["Nothing tests how far the two crystals would react in time, or whether this interface could be grown. Other faces, endings or oxygen contents can give very different values."], "caution": "Some of these results are doubtful; see the notes after them.", "substrate": {"formula": "LaP", "space_group": "Fm-3m", "lattice_lengths_A": [6.05, 6.05, 6.05], "face": "(100)", "cells_in_the_ending": 1, "outer_planes_before_relaxing": "LaP, LaP at 3.0 Å", "on_the_relaxed_bare_face": "each element's outermost atom lies at a depth of 0.0 Å for P and 0.0 Å for La", "hse06_gap_eV": 0.07, "r2scan_rvv10_gap_without_spin_orbit_coupling_eV": 0.05, "spin_orbit_coupling_included": true, "bare_ionisation_energy_eV": 3.98, "bare_electron_affinity_eV": 3.91}, "film": {"formula": "Te", "space_group": "P3_121", "lattice_lengths_A": [4.467, 4.467, 5.95], "face": "(10-10)", "cells_in_the_ending": 1, "outer_planes_before_relaxing": "Te, Te at 1.0 Å, Te at 2.1 Å", "note": "The lattice lengths are the unstrained crystal's, and the bare levels the strained film's.", "hse06_gap_eV": 0.41, "r2scan_rvv10_gap_without_spin_orbit_coupling_eV": 0.34, "spin_orbit_coupling_included": true, "bare_ionisation_energy_eV": 4.73, "bare_electron_affinity_eV": 4.32}, "fit": "4 cells of Te(10-10) on 6 of LaP(100), with [0001] along [001], in 109.8 Å² and 168 atoms; the film is strained by +1.7% and +1.6% in the plane and −1.7% along its normal", "values": {"valence_offset_eV": 0.31, "conduction_offset_eV": 0.65, "work_of_separation_J_per_m2": 0.62, "shortest_distance_across_A": 2.55, "interface_dipole_eV": 1.06, "alignment": "a broken gap (type III), with the lower conduction edge in LaP and the higher valence edge in Te"}, "standard_errors": {"valence_offset_eV": 0.2, "conduction_offset_eV": 0.2, "interface_dipole_eV": 0.2}, "definitions": {"valence_offset_eV": "The film's valence edge less the substrate's.", "conduction_offset_eV": "The film's conduction edge less the substrate's.", "work_of_separation_J_per_m2": "The energy to part the interface into two relaxed slabs, with the film still strained.", "shortest_distance_across_A": "The shortest distance between an atom of the substrate and one of the film.", "interface_dipole_eV": "How far joining raises the film's levels against the substrate's, from where a common vacuum level puts them.", "standard_errors": "Rough allowances for tied endings, a field in a slab, charge in r²SCAN's bands or a semimetal's gap on the k-mesh. They aren't statistical, and leave out the method's own error."}, "search": ["the learned potential PET-MAD, with D3's dispersion, relaxed 32 placings, and has a work of separation of 0.70 J/m² for this one", "LaP ends, before relaxing and in one cell of its face, in LaP, LaP at 3.0 Å", "Te ends, before relaxing and in one cell of its face, in Te, Te at 1.0 Å, Te at 2.1 Å", "Te is chiral, and the search may have laid it in either hand"], "other_endings": [], "bonding": "shortest distance across 2.55 Å (Te–P, the film's atom first); contacts within 1.17 times their covalent radii and 0.7 Å of both atoms' shortest: Te–P 2.7 per nm² at 2.55–2.64 Å, Te–La 7.3 per nm² at 3.15–3.84 Å", "structure": {"cell_A": [[4.278, 4.278, 0.0], [-12.833, 12.833, 0.0], [0.0, 0.0, 57.6]], "symbols": "La P La P La P La P La P La P La P La P La P La P La P La P La P La P La P La P La P La P La P La P La P La P La P La P La P La P La P La P La P La P La P La P La P La P La P La P La P La P La P La P La P La P La P La P La P La P La P La P Te Te Te Te Te Te Te Te Te Te Te Te Te Te Te Te Te Te Te Te Te Te Te Te Te Te Te Te Te Te Te Te Te Te Te Te Te Te Te Te Te Te Te Te Te Te Te Te Te Te Te Te Te Te Te Te Te Te Te Te Te Te Te Te Te Te Te Te Te Te Te Te", "substrate_atoms": 96, "positions_from_the_learned_potential_A": [[-6.41, 10.71, 6.58], [-8.56, 8.56, 6.53], [-8.55, 8.56, 9.52], [-6.42, 10.7, 9.49], [-6.42, 10.69, 12.5], [-4.28, 12.83, 12.5], [-4.28, 12.83, 15.53], [-6.42, 10.69, 15.53], [-6.42, 10.69, 18.55], [-4.28, 12.83, 18.55], [-4.28, 12.83, 21.58], [-6.42, 10.69, 21.58], [-6.42, 10.66, 24.52], [-4.29, 12.82, 24.62], [-4.27, 12.73, 27.62], [-6.42, 10.74, 27.36], [-10.69, 10.71, 6.58], [-8.56, 12.84, 6.53], [-8.55, 12.84, 9.52], [-6.42, 14.98, 9.49], [-6.42, 14.97, 12.5], [-8.56, 12.83, 12.5], [-8.56, 12.83, 15.53], [-6.42, 14.97, 15.53], [-6.42, 14.97, 18.55], [-8.56, 12.83, 18.55], [-8.56, 12.83, 21.58], [-6.42, 14.97, 21.58], [-10.68, 10.72, 24.57], [-8.54, 12.83, 24.61], [-8.54, 12.9, 27.62], [-10.7, 10.73, 27.49], [-2.14, 6.43, 6.58], [-4.28, 4.29, 6.53], [-4.28, 4.29, 9.52], [-2.14, 6.42, 9.49], [-2.14, 6.42, 12.5], [-0.0, 8.56, 12.5], [-0.0, 8.56, 15.53], [-2.14, 6.42, 15.53], [-2.14, 6.42, 18.55], [-0.0, 8.56, 18.55], [-0.0, 8.56, 21.58], [-2.14, 6.42, 21.58], [-2.15, 6.42, 24.58], [0.0, 8.55, 24.6], [-4.27, 4.27, 27.7], [-2.1, 6.39, 27.46], [-6.41, 6.43, 6.58], [-4.28, 8.56, 6.53], [-4.28, 8.56, 9.52], [-2.14, 10.7, 9.49], [-2.14, 10.69, 12.5], [-4.28, 8.56, 12.5], [-4.28, 8.56, 15.53], [-2.14, 10.69, 15.53], [-2.14, 10.69, 18.55], [-4.28, 8.56, 18.55], [-4.28, 8.56, 21.58], [-2.14, 10.69, 21.58], [-2.13, 10.66, 24.58], [-4.31, 8.54, 24.61], [-4.26, 8.48, 27.66], [-2.19, 10.62, 27.47], [2.14, 2.15, 6.58], [-0.0, 0.01, 6.53], [0.0, 0.01, 9.52], [2.13, 2.14, 9.49], [2.14, 2.14, 12.5], [0.0, 0.0, 12.5], [0.0, 0.0, 15.53], [2.14, 2.14, 15.53], [2.14, 2.14, 18.55], [0.0, 0.0, 18.55], [0.0, 0.0, 21.58], [2.14, 2.14, 21.58], [-10.68, 14.97, 24.56], [0.0, 0.01, 24.59], [-0.05, 0.06, 27.61], [-10.67, 14.99, 27.45], [-2.14, 2.15, 6.58], [-0.0, 4.29, 6.53], [0.0, 4.29, 9.52], [2.13, 6.42, 9.49], [2.14, 6.42, 12.5], [-0.0, 4.28, 12.5], [-0.0, 4.28, 15.53], [2.14, 6.42, 15.53], [2.14, 6.42, 18.55], [-0.0, 4.28, 18.55], [-0.0, 4.28, 21.58], [2.14, 6.42, 21.58], [-2.13, 2.16, 24.5], [0.01, 4.28, 24.57], [0.03, 4.3, 27.52], [2.09, 6.4, 27.36], [-4.55, 9.29, 51.07], [-1.94, 9.56, 50.18], [-6.02, 7.92, 49.09], [-2.97, 7.73, 47.26], [-3.52, 11.12, 46.27], [-4.4, 6.3, 45.26], [-4.57, 9.32, 43.49], [-1.92, 9.52, 42.47], [-6.0, 7.9, 41.46], [-2.96, 7.71, 39.69], [-3.52, 11.12, 38.67], [-4.4, 6.3, 37.66], [-4.57, 9.32, 35.88], [-1.92, 9.52, 34.87], [-6.07, 7.91, 33.82], [-2.95, 7.47, 32.09], [-3.45, 11.24, 31.16], [-4.76, 6.43, 30.18], [-7.76, 12.5, 51.07], [-5.14, 12.77, 50.18], [-9.23, 11.13, 49.09], [-6.18, 10.94, 47.26], [-6.73, 14.33, 46.27], [-7.6, 9.51, 45.26], [-7.78, 12.53, 43.49], [-5.13, 12.73, 42.47], [-9.21, 11.11, 41.46], [-6.17, 10.92, 39.69], [-6.73, 14.33, 38.67], [-7.6, 9.51, 37.66], [-7.78, 12.53, 35.88], [-5.13, 12.73, 34.87], [-9.29, 11.21, 33.82], [-5.98, 11.13, 32.45], [-6.86, 13.75, 31.13], [-6.68, 9.84, 29.68], [1.87, 2.87, 51.07], [-8.35, 15.98, 50.18], [0.39, 1.5, 49.09], [-9.39, 14.15, 47.26], [2.89, 4.7, 46.27], [-10.81, 12.72, 45.26], [1.85, 2.9, 43.49], [-8.33, 15.93, 42.47], [0.42, 1.49, 41.46], [-9.38, 14.13, 39.69], [2.89, 4.7, 38.67], [-10.81, 12.72, 37.66], [1.85, 2.9, 35.88], [-8.33, 15.93, 34.87], [0.41, 1.53, 33.79], [-9.66, 13.98, 32.14], [2.8, 4.0, 31.07], [-10.68, 12.12, 29.84], [-1.34, 6.08, 51.07], [1.27, 6.35, 50.18], [-2.81, 4.71, 49.09], [0.24, 4.52, 47.26], [-0.31, 7.91, 46.27], [-1.19, 3.09, 45.26], [-1.36, 6.11, 43.49], [1.29, 6.31, 42.47], [-2.79, 4.69, 41.46], [0.25, 4.5, 39.69], [-0.31, 7.91, 38.67], [-1.19, 3.09, 37.66], [-1.36, 6.11, 35.88], [1.29, 6.31, 34.87], [-2.79, 4.67, 33.8], [0.16, 4.34, 32.01], [-0.39, 7.34, 31.04], [-1.5, 2.72, 29.76]], "relaxed_positions_A": [[-6.41, 10.71, 6.58], [-8.56, 8.56, 6.53], [-8.55, 8.56, 9.52], [-6.42, 10.7, 9.49], [-6.42, 10.69, 12.5], [-4.28, 12.83, 12.5], [-4.28, 12.83, 15.53], [-6.42, 10.69, 15.53], [-6.42, 10.69, 18.55], [-4.28, 12.83, 18.55], [-4.28, 12.83, 21.58], [-6.42, 10.69, 21.58], [-6.42, 10.68, 24.58], [-4.29, 12.84, 24.65], [-4.27, 12.76, 27.61], [-6.41, 10.75, 27.53], [-10.69, 10.71, 6.58], [-8.56, 12.84, 6.53], [-8.55, 12.84, 9.52], [-6.42, 14.98, 9.49], [-6.42, 14.97, 12.5], [-8.56, 12.83, 12.5], [-8.56, 12.83, 15.53], [-6.42, 14.97, 15.53], [-6.42, 14.97, 18.55], [-8.56, 12.83, 18.55], [-8.56, 12.83, 21.58], [-6.42, 14.97, 21.58], [-10.69, 10.73, 24.58], [-8.52, 12.84, 24.63], [-8.56, 12.95, 27.64], [-10.69, 10.76, 27.52], [-2.14, 6.43, 6.58], [-4.28, 4.29, 6.53], [-4.28, 4.29, 9.52], [-2.14, 6.42, 9.49], [-2.14, 6.42, 12.5], [0.0, 8.56, 12.5], [0.0, 8.56, 15.53], [-2.14, 6.42, 15.53], [-2.14, 6.42, 18.55], [0.0, 8.56, 18.55], [0.0, 8.56, 21.58], [-2.14, 6.42, 21.58], [-2.15, 6.43, 24.6], [0.0, 8.56, 24.61], [-4.28, 4.27, 27.65], [-2.09, 6.38, 27.5], [-6.41, 6.43, 6.58], [-4.28, 8.56, 6.53], [-4.28, 8.56, 9.52], [-2.14, 10.7, 9.49], [-2.14, 10.69, 12.5], [-4.28, 8.56, 12.5], [-4.28, 8.56, 15.53], [-2.14, 10.69, 15.53], [-2.14, 10.69, 18.55], [-4.28, 8.56, 18.55], [-4.28, 8.56, 21.58], [-2.14, 10.69, 21.58], [-2.13, 10.68, 24.61], [-4.31, 8.55, 24.64], [-4.25, 8.47, 27.71], [-2.18, 10.63, 27.54], [2.14, 2.15, 6.58], [-0.0, 0.01, 6.53], [0.0, 0.01, 9.52], [2.13, 2.14, 9.49], [2.14, 2.14, 12.5], [0.0, 0.0, 12.5], [0.0, 0.0, 15.53], [2.14, 2.14, 15.53], [2.14, 2.14, 18.55], [0.0, 0.0, 18.55], [0.0, 0.0, 21.58], [2.14, 2.14, 21.58], [-10.69, 14.98, 24.58], [0.0, 0.02, 24.59], [-0.06, 0.07, 27.6], [-10.67, 14.99, 27.49], [-2.14, 2.15, 6.58], [-0.0, 4.29, 6.53], [0.0, 4.29, 9.52], [2.13, 6.42, 9.49], [2.14, 6.42, 12.5], [0.0, 4.28, 12.5], [0.0, 4.28, 15.53], [2.14, 6.42, 15.53], [2.14, 6.42, 18.55], [0.0, 4.28, 18.55], [0.0, 4.28, 21.58], [2.14, 6.42, 21.58], [-2.14, 2.16, 24.52], [0.0, 4.28, 24.59], [0.01, 4.3, 27.55], [2.08, 6.4, 27.39], [-4.53, 9.3, 51.18], [-1.91, 9.57, 50.28], [-6.0, 7.93, 49.19], [-2.95, 7.75, 47.36], [-3.5, 11.14, 46.38], [-4.38, 6.31, 45.37], [-4.55, 9.33, 43.59], [-1.9, 9.53, 42.57], [-5.98, 7.92, 41.56], [-2.94, 7.73, 39.79], [-3.5, 11.14, 38.77], [-4.38, 6.31, 37.76], [-4.55, 9.33, 35.99], [-1.9, 9.53, 34.97], [-6.05, 7.9, 33.91], [-2.96, 7.45, 32.19], [-3.33, 11.12, 31.32], [-4.74, 6.28, 30.26], [-7.74, 12.51, 51.18], [-5.12, 12.78, 50.28], [-9.21, 11.14, 49.19], [-6.16, 10.96, 47.36], [-6.71, 14.34, 46.38], [-7.58, 9.52, 45.37], [-7.75, 12.54, 43.59], [-5.1, 12.74, 42.57], [-9.19, 11.13, 41.56], [-6.15, 10.94, 39.79], [-6.71, 14.34, 38.77], [-7.58, 9.52, 37.76], [-7.75, 12.54, 35.99], [-5.1, 12.74, 34.97], [-9.27, 11.2, 33.97], [-5.96, 11.15, 32.42], [-6.96, 13.78, 31.25], [-6.68, 9.68, 29.84], [1.89, 2.88, 51.18], [-8.33, 15.99, 50.28], [0.42, 1.52, 49.19], [-9.37, 14.16, 47.36], [2.92, 4.72, 46.38], [-10.79, 12.73, 45.37], [1.87, 2.91, 43.59], [-8.31, 15.95, 42.57], [0.44, 1.5, 41.56], [-9.36, 14.14, 39.79], [2.92, 4.72, 38.77], [-10.79, 12.73, 37.76], [1.87, 2.91, 35.99], [-8.31, 15.95, 34.97], [0.39, 1.52, 33.93], [-9.74, 14.03, 32.19], [2.78, 4.06, 31.14], [-10.74, 12.04, 29.83], [-1.32, 6.09, 51.18], [1.29, 6.36, 50.28], [-2.79, 4.72, 49.19], [0.26, 4.54, 47.36], [-0.29, 7.93, 46.38], [-1.17, 3.1, 45.37], [-1.34, 6.12, 43.59], [1.31, 6.32, 42.57], [-2.77, 4.71, 41.56], [0.27, 4.52, 39.79], [-0.29, 7.93, 38.77], [-1.17, 3.1, 37.76], [-1.34, 6.12, 35.99], [1.31, 6.32, 34.97], [-2.76, 4.68, 33.91], [0.1, 4.34, 32.12], [-0.39, 7.28, 31.21], [-1.52, 2.6, 29.8]], "largest_force_eV_per_A": 0.075}, "notes_on_the_results": {"warnings": ["r²SCAN all but closes LaP's gap, so its edges are less sure.", "In r²SCAN's narrower gaps the two crystals' bands overlap, so charge that passes between them may make the offsets too small."]}, "run_times": ["structure search with the learned potential PET-MAD and D3 (168 atoms): 199 s on 16 vCPUs (AMD EPYC).", "r²SCAN+rVV10 potentials and edges of a bulk crystal in our DFT code, 2 runs (2 to 3 atoms): 4 to 5 s each on 16 vCPUs (AMD EPYC).", "HSE06 band edges of a bulk crystal in our DFT code, 2 runs (2 to 3 atoms): 6 to 7 s each on 16 vCPUs (AMD EPYC).", "r²SCAN+rVV10 relaxation of a slab in our DFT code, 3 runs (72 to 168 atoms): 94 to 2,383 s each on 16 vCPUs (AMD EPYC, Intel Xeon).", "r²SCAN+rVV10 single point of a slab in our DFT code, 3 runs (72 to 168 atoms): 62 to 477 s each on 16 vCPUs (AMD EPYC, Intel Xeon)."]}